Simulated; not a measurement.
{"formula": "LaYZr2O7", "space_group": "Imma", "property": "infrared spectrum", "method": {"name": "r²SCAN, from the harmonic vibrations at Γ and the Born charges", "program": "dft", "known_error": "In our tests of r²SCAN on 200 measured infrared and Raman lines of 41 crystals, half of the frequencies were within 1.6% and nine in ten within 7%, soft ones worst, but no intensity was compared with a measurement."}, "notes": ["By symmetry, the optical modes are 6Ag + 3B1g + 6B2g + 6B3g, seen in Raman spectra alone; 13B1u + 11B2u + 11B3u, seen in infrared spectra alone; and 7Au, seen in neither.", "Only a few kinds of bond are examined in naming a mode's motion, so it may also stretch others.", "The lines are at their harmonic, transverse frequencies, and a negative one is imaginary. Stability away from Γ wasn't calculated. Intensities are areas, averaged over directions and for a mole of the formula as it's written. A relative one has the largest as 100, and is null where symmetry forbids the line. Brackets give the direction of the field that is absorbed. Only the main shares of the kinetic energy are given.", "The remaining notes are on the crystal's structure and ground state.", "The gap in r²SCAN is typically 20 to 30% too narrow, by our tests."], "caution": "Some of these results are doubtful; see the notes after them.", "structure": {"cell": {"a": 7.535, "b": 7.528, "c": 10.673}, "sites": [["La", "4a", 0, 0, 0], ["Y", "4c", 0.25, 0.25, 0.25], ["Zr", "4b", 0, 0, 0.5], ["Zr", "4d", 0.25, 0.25, 0.75], ["O", "4e", 0, 0.25, 0.1372], ["O", "4e", 0, 0.25, 0.4155], ["O", "4e", 0, 0.25, 0.8347], ["O", "16j", 0.2088, 0.037, 0.627]], "relaxed_in": "r²SCAN", "starting_structure": "a guess, made by putting other elements into another crystal's structure, and relaxing or resizing it with learned potentials"}, "values": {"infrared_active_lines": 35, "strongest_line_cm-1": null, "as_calculated_for_the_unstable_structure": {"strongest_line_cm-1": 334, "its_intensity_km_per_mol": 2428, "total_intensity_km_per_mol": 13386, "highest_polar_longitudinal_frequency_cm-1": 677, "lines": [{"frequency_cm-1": -72, "symmetry": "B3u (∥ a)", "relative_intensity": 6, "raman_active": false, "kinetic_energy": "Y 86%"}, {"frequency_cm-1": -52, "symmetry": "Au", "relative_intensity": null, "raman_active": false, "kinetic_energy": "Y 75%"}, {"frequency_cm-1": -41, "symmetry": "B1u (∥ c)", "relative_intensity": 15, "raman_active": false, "kinetic_energy": "Y 67%, O 29%"}, {"frequency_cm-1": -12, "symmetry": "B2u (∥ b)", "relative_intensity": 14, "raman_active": false, "kinetic_energy": "Y 67%, La 17%"}, {"frequency_cm-1": 94, "symmetry": "B3u (∥ a)", "relative_intensity": 1, "raman_active": false, "kinetic_energy": "Zr 36%, La 33%, O 24%"}, {"frequency_cm-1": 97, "symmetry": "Au", "relative_intensity": null, "raman_active": false, "kinetic_energy": "La 71%"}, {"frequency_cm-1": 97, "symmetry": "B2u (∥ b)", "relative_intensity": 3, "raman_active": false, "kinetic_energy": "La 58%, Zr 33%"}, {"frequency_cm-1": 101, "symmetry": "B1u (∥ c)", "relative_intensity": 0, "raman_active": false, "kinetic_energy": "La 42%, Zr 39%"}, {"frequency_cm-1": 111, "symmetry": "B1u (∥ c)", "relative_intensity": 2, "raman_active": false, "kinetic_energy": "Zr 42%, O 30%"}, {"frequency_cm-1": 120, "symmetry": "B2u (∥ b)", "relative_intensity": 11, "raman_active": false, "kinetic_energy": "La 52%, Zr 34%"}, {"frequency_cm-1": 126, "symmetry": "Au", "relative_intensity": null, "raman_active": false, "kinetic_energy": "Zr 67%, O 28%"}, {"frequency_cm-1": 131, "symmetry": "B2u (∥ b)", "relative_intensity": 2, "raman_active": false, "kinetic_energy": "Zr 72%, La 22%"}, {"frequency_cm-1": 139, "symmetry": "B3u (∥ a)", "relative_intensity": 2, "raman_active": false, "kinetic_energy": "Zr 80%"}, {"frequency_cm-1": 141, "symmetry": "Au", "relative_intensity": null, "raman_active": false, "kinetic_energy": "Zr 55%, O 31%"}, {"frequency_cm-1": 151, "symmetry": "B3u (∥ a)", "relative_intensity": 17, "raman_active": false, "kinetic_energy": "Y 37%, La 27%, O 20%"}, {"frequency_cm-1": 159, "symmetry": "B1u (∥ c)", "relative_intensity": 4, "raman_active": false, "kinetic_energy": "La 56%, O 21%"}, {"frequency_cm-1": 169, "symmetry": "B3u (∥ a)", "relative_intensity": 11, "raman_active": false, "kinetic_energy": "O 64%, Zr 33%"}, {"frequency_cm-1": 184, "symmetry": "B2u (∥ b)", "relative_intensity": 35, "raman_active": false, "kinetic_energy": "Zr 49%, O 34%, La 16%"}, {"frequency_cm-1": 194, "symmetry": "B1u (∥ c)", "relative_intensity": 38, "raman_active": false, "kinetic_energy": "O 49%, Zr 42%"}, {"frequency_cm-1": 200, "symmetry": "B1u (∥ c)", "relative_intensity": 4, "raman_active": false, "kinetic_energy": "O 82%"}, {"frequency_cm-1": 204, "symmetry": "B2g", "relative_intensity": null, "raman_active": true, "kinetic_energy": "O 100%"}, {"frequency_cm-1": 212, "symmetry": "B3u (∥ a)", "relative_intensity": 18, "raman_active": false, "kinetic_energy": "O 39%, Zr 32%, Y 27%"}, {"frequency_cm-1": 232, "symmetry": "B1g", "relative_intensity": null, "raman_active": true, "kinetic_energy": "O 100%"}, {"frequency_cm-1": 237, "symmetry": "B2u (∥ b)", "relative_intensity": 0, "raman_active": false, "kinetic_energy": "O 97%"}, {"frequency_cm-1": 245, "symmetry": "B3g", "relative_intensity": null, "raman_active": true, "kinetic_energy": "O 100%"}, {"frequency_cm-1": 258, "symmetry": "B1u (∥ c)", "relative_intensity": 0, "raman_active": false, "kinetic_energy": "Y 30%, O 30%, Zr 21%"}, {"frequency_cm-1": 280, "symmetry": "B3u (∥ a)", "relative_intensity": 0, "raman_active": false, "kinetic_energy": "O 91%"}, {"frequency_cm-1": 287, "symmetry": "Ag", "relative_intensity": null, "raman_active": true, "kinetic_energy": "O 100%"}, {"frequency_cm-1": 293, "symmetry": "Au", "relative_intensity": null, "raman_active": false, "kinetic_energy": "O 96%"}, {"frequency_cm-1": 299, "symmetry": "B3g", "relative_intensity": null, "raman_active": true, "kinetic_energy": "O 100%"}, {"frequency_cm-1": 300, "symmetry": "B1u (∥ c)", "relative_intensity": 0, "raman_active": false, "kinetic_energy": "Zr 80%"}, {"frequency_cm-1": 305, "symmetry": "B2u (∥ b)", "relative_intensity": 0, "raman_active": false, "kinetic_energy": "O 93%"}, {"frequency_cm-1": 309, "symmetry": "B2g", "relative_intensity": null, "raman_active": true, "kinetic_energy": "O 100%"}, {"frequency_cm-1": 317, "symmetry": "B2u (∥ b)", "relative_intensity": 75, "raman_active": false, "kinetic_energy": "O 57%, Zr 35%"}, {"frequency_cm-1": 320, "symmetry": "B1g", "relative_intensity": null, "raman_active": true, "kinetic_energy": "O 100%"}, {"frequency_cm-1": 323, "symmetry": "Ag", "relative_intensity": null, "raman_active": true, "kinetic_energy": "O 100%"}, {"frequency_cm-1": 328, "symmetry": "B1u (∥ c)", "relative_intensity": 83, "raman_active": false, "kinetic_energy": "O 49%, Zr 38%"}, {"frequency_cm-1": 334, "symmetry": "B3u (∥ a)", "relative_intensity": 100, "raman_active": false, "kinetic_energy": "Zr 43%, O 43%", "motion": "stretches Zr–O"}, {"frequency_cm-1": 364, "symmetry": "B1u (∥ c)", "relative_intensity": 5, "raman_active": false, "kinetic_energy": "O 65%, Zr 23%"}, {"frequency_cm-1": 372, "symmetry": "B2u (∥ b)", "relative_intensity": 19, "raman_active": false, "kinetic_energy": "O 76%, Zr 21%", "motion": "stretches Zr–O"}, {"frequency_cm-1": 374, "symmetry": "B1u (∥ c)", "relative_intensity": 9, "raman_active": false, "kinetic_energy": "O 71%"}, {"frequency_cm-1": 382, "symmetry": "B3g", "relative_intensity": null, "raman_active": true, "kinetic_energy": "O 100%"}, {"frequency_cm-1": 387, "symmetry": "B3u (∥ a)", "relative_intensity": 4, "raman_active": false, "kinetic_energy": "O 87%"}, {"frequency_cm-1": 390, "symmetry": "Ag", "relative_intensity": null, "raman_active": true, "kinetic_energy": "O 100%"}, {"frequency_cm-1": 394, "symmetry": "B2g", "relative_intensity": null, "raman_active": true, "kinetic_energy": "O 100%"}, {"frequency_cm-1": 394, "symmetry": "Au", "relative_intensity": null, "raman_active": false, "kinetic_energy": "Zr 58%, O 33%", "motion": "stretches Zr–O"}, {"frequency_cm-1": 406, "symmetry": "B1u (∥ c)", "relative_intensity": 2, "raman_active": false, "kinetic_energy": "O 49%, Zr 44%", "motion": "stretches Zr–O"}, {"frequency_cm-1": 492, "symmetry": "Ag", "relative_intensity": null, "raman_active": true, "kinetic_energy": "O 100%"}, {"frequency_cm-1": 499, "symmetry": "B3u (∥ a)", "relative_intensity": 24, "raman_active": false, "kinetic_energy": "O 90%", "motion": "stretches Zr–O"}, {"frequency_cm-1": 506, "symmetry": "B1u (∥ c)", "relative_intensity": 21, "raman_active": false, "kinetic_energy": "O 89%", "motion": "stretches Zr–O"}, {"frequency_cm-1": 508, "symmetry": "B3g", "relative_intensity": null, "raman_active": true, "kinetic_energy": "O 100%"}, {"frequency_cm-1": 509, "symmetry": "B2u (∥ b)", "relative_intensity": 23, "raman_active": false, "kinetic_energy": "O 90%", "motion": "stretches Zr–O"}, {"frequency_cm-1": 515, "symmetry": "Ag", "relative_intensity": null, "raman_active": true, "kinetic_energy": "O 100%"}, {"frequency_cm-1": 525, "symmetry": "B2g", "relative_intensity": null, "raman_active": true, "kinetic_energy": "O 100%"}, {"frequency_cm-1": 564, "symmetry": "B1g", "relative_intensity": null, "raman_active": true, "kinetic_energy": "O 100%", "motion": "stretches Zr–O"}, {"frequency_cm-1": 565, "symmetry": "B3u (∥ a)", "relative_intensity": 0, "raman_active": false, "kinetic_energy": "O 98%", "motion": "stretches Zr–O"}, {"frequency_cm-1": 565, "symmetry": "B3g", "relative_intensity": null, "raman_active": true, "kinetic_energy": "O 100%", "motion": "stretches Zr–O"}, {"frequency_cm-1": 570, "symmetry": "Au", "relative_intensity": null, "raman_active": false, "kinetic_energy": "O 98%", "motion": "stretches Zr–O"}, {"frequency_cm-1": 571, "symmetry": "B2g", "relative_intensity": null, "raman_active": true, "kinetic_energy": "O 100%", "motion": "stretches Zr–O"}, {"frequency_cm-1": 581, "symmetry": "B2u (∥ b)", "relative_intensity": 0, "raman_active": false, "kinetic_energy": "O 98%", "motion": "stretches Zr–O"}, {"frequency_cm-1": 755, "symmetry": "Ag", "relative_intensity": null, "raman_active": true, "kinetic_energy": "O 100%", "motion": "stretches Zr–O"}, {"frequency_cm-1": 757, "symmetry": "B2g", "relative_intensity": null, "raman_active": true, "kinetic_energy": "O 100%", "motion": "stretches Zr–O"}, {"frequency_cm-1": 763, "symmetry": "B3g", "relative_intensity": null, "raman_active": true, "kinetic_energy": "O 100%", "motion": "stretches Zr–O"}]}}, "ground_state": {"method": "r²SCAN", "program": "dft", "energy_above_hull_meV_per_atom": 32, "magnetic_order": "none"}, "notes_on_the_results": {"notes": ["The second strongest line, at 328 cm⁻¹, is 83% as strong as the strongest, so a small error could make them change places. No line or strength counts as a value, since the structure is unstable.", "The Born charges, as means over directions and each element's atoms, are 4.09 for La, 3.96 for Y, 5.61 for Zr and −2.75 for O. A line's dipole needn't follow from the mean Born charges, since their principal values run from −4.01 to −1.87 for O.", "An imaginary frequency means that in r²SCAN the crystal would distort along that vibration. Moving the atoms along the vibration at 72i cm⁻¹ would lower the space group to Ima2."]}, "run_times": {"this_property": ["r²SCAN DFPT Γ-point phonons, permittivity and Born charges with their ground state (22 atoms, 3×3×3 k-mesh, further k-points of its own for the field's response): 29 s on 16 vCPUs (AMD EPYC)."]}}